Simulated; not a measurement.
{"material": "P4/nmm LaOF(101) on R-3m Bi₂Se₃(0001)", "family": "junctions of semiconductors and insulators", "design": {"substrate": "Bi2Se3", "film": "LaOF", "fit": 1}, "method": "One abrupt interface between two stoichiometric slabs in vacuum, at 0 K, with the film strained to the substrate. Indices are on the axes of each space group's standard setting. Each crystal was relaxed beforehand in r²SCAN+rVV10 in VASP. The learned potential PET-MAD ranked its faces and endings, and with D3 chose the arrangement, and but for magnetic metals and some other magnets set the film's thinning and inner displacements and each slab's far face, which DFT holds as they are. r²SCAN+rVV10 in our DFT code (PAW, 480 eV, dipole correction) relaxed up to 6 Å on each side of the interface, and the same atoms of each slab alone, for up to three pairs of endings. The values are those of the pair with the highest work of separation less the cost of its two cuts, which is the potential's less what the bare slabs gain in DFT. Band edges are those of the unstrained bulk crystals in HSE06, plus any spin–orbit shift, lined up by the atoms' potentials in each slab's middle, and followed to the interface along any field there. The spin–orbit shifts of Bi₂Se₃ are HSE06's own, on that build. They're how far the whole zone's edges move, against the mean potential, when the coupling is turned on. The spin–orbit shifts of LaOF are from r²SCAN in VASP.", "check_against_measurements": {"summary": "The valence offsets were compared with published measurements on 103 pairs, whatever face was measured, and the conduction offsets on 40, many of them derived from measured gaps. They were 0.91 and 0.93 eV off (root mean square). Half of the valence offsets were within 0.38 eV, but 19 missed by over 1 eV, and the worst by 3.9 eV. Sorted afterwards, those with a face that is said to be made neutral by a partly filled plane, or with a warning of a field, did no better than predicting no change, and those with a gap of over 6 eV were about 1.2 eV off. The work and the dipole are unchecked. About a fifth of the library was added after this comparison: most of its magnets, ordered alloys and semimetals, every crystal of over 24 atoms, and those with Pr, Nd or a noble gas.", "properties": {"valence offset": {"bar": "missed, with a mean error in a change of 0.92 eV, against a bar of 0.35 and 1.76 for predicting no change", "least_change_taken_as_resolved": "0.95 eV"}, "conduction offset": {"bar": "missed, with a mean error in a change of 0.70 eV, against a bar of 0.35 and 1.42 for predicting no change", "least_change_taken_as_resolved": "0.95 eV"}}}, "known_limit": "Our DFT code often warns that a k-mesh, which is shifted off Γ, lacks the crystal's symmetry. For 107 bulk crystals with that warning, the HSE06 gaps were within 0.1 eV of VASP's. Its effect on the slabs is untested.", "warnings": ["Nothing tests how far the two crystals would react in time, or whether this interface could be grown. Other faces, endings or oxygen contents can give very different values."], "caution": "Some of these results are doubtful; see the notes after them.", "substrate": {"formula": "Bi2Se3", "space_group": "R-3m", "lattice_lengths_A": [4.148, 4.148, 29.205], "face": "(0001)", "cells_in_the_ending": 1, "outer_planes_before_relaxing": "Se, Bi at 1.6 Å", "on_the_relaxed_bare_face": "each element's outermost atom lies at a depth of 0.0 Å for Se and 1.6 Å for Bi", "hse06_gap_eV": null, "r2scan_rvv10_gap_without_spin_orbit_coupling_eV": 0.57, "spin_orbit_coupling_included": true, "bare_ionisation_energy_eV": null, "bare_electron_affinity_eV": null}, "film": {"formula": "LaOF", "space_group": "P4/nmm", "lattice_lengths_A": [4.059, 4.059, 5.797], "face": "(101)", "cells_in_the_ending": 1, "outer_planes_before_relaxing": "OF, La₂ at 0.8 Å, OF at 1.7 Å", "on_the_relaxed_bare_face": "each element's outermost atom lies at a depth of 0.0 Å for O, 0.0 Å for F and 0.6 Å for La", "note": "The lattice lengths are the unstrained crystal's, and the bare levels the strained film's.", "hse06_gap_eV": 6.38, "r2scan_rvv10_gap_without_spin_orbit_coupling_eV": 5.02, "spin_orbit_coupling_included": true, "bare_ionisation_energy_eV": 6.57, "bare_electron_affinity_eV": 0.19}, "fit": "1 cell of LaOF(101) on 2 of Bi₂Se₃(0001), with [010] along [1-210], in 29.8 Å² and 66 atoms; the film is strained by +2.2% and +1.5% in the plane and −1.7% along its normal", "values": {"valence_offset_eV": null, "conduction_offset_eV": null, "work_of_separation_J_per_m2": 0.39, "shortest_distance_across_A": 3.3, "interface_dipole_eV": -0.14, "alignment": null}, "standard_errors": {}, "definitions": {"valence_offset_eV": "The film's valence edge less the substrate's.", "conduction_offset_eV": "The film's conduction edge less the substrate's.", "work_of_separation_J_per_m2": "The energy to part the interface into two relaxed slabs, with the film still strained.", "shortest_distance_across_A": "The shortest distance between an atom of the substrate and one of the film.", "interface_dipole_eV": "How far joining raises the film's levels against the substrate's, from where a common vacuum level puts them."}, "search": ["the learned potential PET-MAD, with D3's dispersion, relaxed 32 placings, and has a work of separation of 0.51 J/m² for this one", "Bi₂Se₃ ends, before relaxing and in one cell of its face, in Se, Bi at 1.6 Å", "LaOF ends, before relaxing and in one cell of its face, in OF, La₂ at 0.8 Å, OF at 1.7 Å"], "other_endings": [], "bonding": "shortest distance across 3.30 Å (O–Se, the film's atom first); contacts within 1.17 times their covalent radii and 0.7 Å of both atoms' shortest: La–Se 3.4 per nm² at 3.69 Å", "structure": {"cell_A": [[4.148, 0.0, 0.0], [0.0, 7.184, 0.0], [0.0, 0.0, 60.48]], "symbols": "Se Bi Se Bi Se Se Bi Se Bi Se Se Bi Se Bi Se Se Bi Se Bi Se Se Bi Se Bi Se Se Bi Se Bi Se O F La La O F O F La La O F O F La La O F O F La La O F O F La La O F O F La La O F", "substrate_atoms": 30, "positions_from_the_learned_potential_A": [[2.08, 3.6, 6.99], [2.08, 1.2, 8.53], [0.01, 2.4, 10.47], [4.15, 0.0, 12.39], [2.07, 1.2, 13.94], [4.15, 2.39, 16.69], [4.15, 0.0, 18.25], [2.07, 1.2, 20.19], [4.15, 2.39, 22.12], [0.0, 0.0, 23.68], [2.07, 1.2, 26.43], [4.15, 2.39, 27.98], [4.14, 0.0, 29.94], [2.06, 1.19, 31.85], [4.14, 2.4, 33.37], [0.01, 0.01, 6.99], [0.01, 4.8, 8.53], [2.08, 5.99, 10.47], [2.07, 3.59, 12.39], [0.0, 4.79, 13.94], [2.07, 5.99, 16.69], [2.07, 3.59, 18.25], [4.15, 4.79, 20.19], [2.07, 5.99, 22.12], [2.07, 3.59, 23.68], [4.15, 4.79, 26.43], [2.07, 5.99, 27.98], [2.07, 3.58, 29.93], [4.14, 4.78, 31.81], [2.07, 5.97, 33.37], [0.0, 6.99, 53.46], [2.08, 3.38, 53.49], [2.08, 0.77, 52.81], [4.15, 4.79, 52.63], [2.07, 5.81, 51.89], [0.0, 2.2, 51.86], [0.0, 4.64, 50.28], [2.08, 1.01, 50.3], [2.07, 5.64, 49.56], [0.0, 2.42, 49.37], [2.07, 3.42, 48.66], [4.15, 7.03, 48.66], [0.0, 2.27, 46.99], [2.07, 5.84, 46.99], [2.07, 3.27, 46.28], [0.0, 0.06, 46.09], [2.07, 1.06, 45.39], [4.15, 4.67, 45.39], [0.0, 7.09, 43.72], [2.07, 3.48, 43.72], [2.07, 0.91, 43.01], [0.0, 4.88, 42.83], [2.07, 5.88, 42.12], [4.15, 2.31, 42.12], [0.0, 4.73, 40.45], [2.07, 1.12, 40.46], [2.07, 5.72, 39.72], [0.0, 2.5, 39.52], [2.07, 3.51, 38.83], [0.0, 7.13, 38.83], [0.0, 2.35, 37.22], [2.08, 5.95, 37.27], [2.07, 3.36, 36.46], [4.14, 0.17, 36.29], [2.08, 1.13, 35.76], [0.0, 4.81, 35.83]], "relaxed_positions_A": [[2.08, 3.6, 6.99], [2.08, 1.2, 8.53], [0.01, 2.4, 10.47], [4.15, 0.0, 12.39], [2.07, 1.2, 13.94], [4.15, 2.39, 16.69], [4.15, 0.0, 18.25], [2.07, 1.2, 20.19], [4.15, 2.39, 22.12], [0.0, 0.0, 23.68], [2.07, 1.2, 26.43], [4.15, 2.39, 27.98], [4.15, 0.0, 29.93], [2.07, 1.19, 31.88], [4.15, 2.4, 33.39], [0.01, 0.01, 6.99], [0.01, 4.8, 8.53], [2.08, 5.99, 10.47], [2.07, 3.59, 12.39], [0.0, 4.79, 13.94], [2.07, 5.99, 16.69], [2.07, 3.59, 18.25], [4.15, 4.79, 20.19], [2.07, 5.99, 22.12], [2.07, 3.59, 23.68], [4.15, 4.79, 26.43], [2.07, 5.99, 27.98], [2.07, 3.58, 29.91], [4.15, 4.78, 31.83], [2.07, 5.96, 33.38], [0.0, 6.99, 53.47], [2.08, 3.38, 53.5], [2.07, 0.78, 52.82], [4.15, 4.79, 52.64], [2.07, 5.81, 51.91], [0.0, 2.2, 51.87], [0.0, 4.64, 50.29], [2.07, 1.01, 50.31], [2.07, 5.64, 49.57], [-0.0, 2.42, 49.38], [2.07, 3.43, 48.67], [4.15, 7.04, 48.67], [0.0, 2.27, 47.0], [2.07, 5.84, 47.0], [2.07, 3.27, 46.29], [0.0, 0.06, 46.11], [2.07, 1.06, 45.4], [4.15, 4.67, 45.4], [0.0, 7.09, 43.73], [2.07, 3.48, 43.74], [2.07, 0.91, 43.03], [0.0, 4.88, 42.84], [2.07, 5.88, 42.13], [4.15, 2.31, 42.13], [0.0, 4.73, 40.47], [2.07, 1.12, 40.47], [2.07, 5.74, 39.75], [0.0, 2.51, 39.57], [2.07, 3.51, 38.85], [0.0, 7.14, 38.83], [0.0, 2.35, 37.22], [2.08, 5.96, 37.26], [2.07, 3.37, 36.5], [4.15, 0.17, 36.33], [2.07, 1.13, 35.7], [0.0, 4.82, 35.76]], "largest_force_eV_per_A": 0.062}, "notes_on_the_results": {"warnings": ["Over the whole zone, and with spin–orbit coupling, HSE06 leaves Bi₂Se₃ next to no gap, so it has no band edges to line up."], "why_null": "Values of hse06_gap_eV, bare_ionisation_energy_eV, bare_electron_affinity_eV, valence_offset_eV, conduction_offset_eV and alignment that aren't known to be sound are left out."}, "run_times": ["structure search with the learned potential PET-MAD and D3 (66 atoms): 126 s on 16 vCPUs (AMD EPYC).", "r²SCAN+rVV10 potentials and edges of a bulk crystal in our DFT code, 2 runs (5 to 6 atoms): 4 to 10 s each on 16 vCPUs (AMD EPYC, Intel Xeon).", "HSE06 band edges of a bulk crystal in our DFT code, 2 runs (5 to 6 atoms): 8 to 9 s each on 16 vCPUs (AMD EPYC).", "r²SCAN+rVV10 relaxation of a slab in our DFT code, 3 runs (30 to 66 atoms): 27 to 339 s each on 16 vCPUs (AMD EPYC, Intel Xeon).", "r²SCAN+rVV10 single point of a slab in our DFT code, 3 runs (30 to 66 atoms): 26 to 119 s each on 16 vCPUs (AMD EPYC, Intel Xeon).", "HSE06 band edges of Bi₂Se₃, at listed points and over the zone, in our DFT code (5 atoms): 15 s on 16 vCPUs (AMD EPYC).", "HSE06 band edges of Bi₂Se₃ over the zone, without and with spin–orbit coupling, each started from r²SCAN, in our DFT code (5 atoms): 351 s on 16 vCPUs (Intel Xeon).", "HSE06 band edges of LaOF, at listed points and over the zone, in our DFT code (6 atoms): 26 s on 16 vCPUs (AMD EPYC)."]}